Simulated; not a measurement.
{"property": "energy of slip along a plane", "host": "BN", "host_structure": "zinc-blende", "slip": "slip by 1/2[1 -1 0] on (1 1 1), in the shuffle set", "condition": "+2% of biaxial strain", "series": ["The slip by 1/2[1 -1 0] on (1 1 1), in the shuffle set in zinc-blende BN, by biaxial strain"], "definition": "It's the generalised stacking-fault energy: the excess over the perfect crystal, for each unit of area, as the crystal above a plane slips on that below. Its highest value is the unstable fault energy, and isn't a dislocation's Peierls barrier. On the straight path the atoms and the cell relax only along the normal. Its second half mirrors its first. On the free path they also relax sideways, at right angles to the vector. No atom relaxes along the vector, and the plane keeps its smallest cell, so a lower route may exist. The strain lies in the fault's plane, and the crystal is free along the normal.", "method": "r²SCAN, with plane waves and PAW, in a leaning periodic cell of 22 atoms with no vacuum, and one slip plane in its 23 Å. The learned potential PET-MAD mapped 99 shifts, up to 0.9 Å to either side of the straight path, in the unstrained neutral crystal. Its lowest route gave the free path's starts. The plane waves faded out smoothly about a cutoff of 510 eV, with Gaussian smearing of 0.05 eV, and energies are taken to zero width. It was relaxed on 10×10×1 k-points, and its energy is on 18×18×1. The DFT code's search for lower electronic states ran on each final structure, and included magnetic ones. HSE06, PBEsol and LDA repeated the highest points as single points on r²SCAN's structures, at 480, 480 and 480 eV. The structures were scaled by 0.999 for PBEsol and 0.992 for LDA, which brings the pure host to that functional's own volume. HSE06 took the coarser mesh, and its energies add r²SCAN's change from that to the finer one. There is no spin–orbit coupling, and no vibration or temperature. Neighbours are listed out to 1.91 Å, or to 1.22 times the nearest one's distance if that is more.", "known_errors": "The energy of slip hasn't been checked against measurements. Cells half as long again moved six curves' tops by 0.3% on average. A search on a wider grid, with about four times the points, found no lower unbroken path for any of 20 curves drawn at random. The effect of strain or of carriers hasn't been checked against measurements.", "geometry_r2SCAN": {"vector_in_the_printed_cells_ang": [1.302, -2.255, 0.0], "its_length_ang": 2.604, "gap_between_the_atomic_planes_ang": 1.558}, "straight_path": {"highest_energy_mJ_per_m2": {"r2SCAN": 7535, "HSE06": 7799, "PBEsol": 7107, "LDA": 7348}, "agreement": "The methods agree on the sign. They span 692, or 9% of their mean size.", "its_share_of_the_vector": 0.5, "steepest_slope_r2SCAN_GPa": 94.3, "curve_r2SCAN": {"share_of_the_vector": [0.1, 0.2, 0.3, 0.4, 0.5], "energy_mJ_per_m2": [604, 2327, 4713, 6758, 7535], "restoring_stress_GPa": [45.97, 83.77, 92.51, 58.24, 0.0], "expansion_along_the_normal_ang": [0.01, 0.04, 0.12, 0.24, 0.3], "gap_on_the_mesh_eV": [4.88, 4.3, 3.29, 2.21, 2.25], "shortest_distance_across_the_plane_ang": ["B–N 1.58", "B–N 1.66", "B–N 1.83", "B–N 2.06", "B–N 2.25"]}, "at_the_highest_point_r2SCAN": {"on_the_coarser_mesh_mJ_per_m2": 7535, "nearest_inequivalent_atoms": [{"element": "B", "height_ang": -3.01, "neighbours_ang": "4 N at 1.586", "bader_charge_e": 2.24}, {"element": "N", "height_ang": -1.42, "neighbours_ang": "4 B at 1.585", "bader_charge_e": -2.3}, {"element": "B", "height_ang": -0.92, "neighbours_ang": "3 N at 1.584", "bader_charge_e": 2.11}, {"element": "N", "height_ang": 0.92, "neighbours_ang": "3 B at 1.580", "bader_charge_e": -2.06}, {"element": "B", "height_ang": 1.41, "neighbours_ang": "3 N at 1.580, 1 N at 1.589", "bader_charge_e": 2.25}, {"element": "N", "height_ang": 2.99, "neighbours_ang": "4 B at 1.587", "bader_charge_e": -2.23}], "cell_ang": [[2.603, 0.0, 0.0], [1.302, 2.255, 0.0], [0.651, 0.376, 23.152]], "atoms_ang": ["N 3.905 2.255 0.624", "B 1.302 0.752 1.133", "N 1.302 0.752 2.705", "B 2.603 1.503 3.214", "N 2.603 1.503 4.786", "B 3.905 2.255 5.294", "N 3.905 2.255 6.867", "B 1.302 0.752 7.374", "N 1.302 0.752 8.959", "B 2.603 1.503 9.459", "N 0.651 0.376 11.300", "B 1.953 1.127 11.786", "N 1.953 1.127 13.374", "B 3.254 1.879 13.881", "N 3.254 1.879 15.454", "B 0.651 0.376 15.963", "N 0.651 0.376 17.535", "B 1.953 1.127 18.043", "N 1.953 1.127 19.615", "B 3.254 1.879 20.124", "N 3.254 1.879 21.696", "B 0.651 0.376 22.205"]}}, "free_path": {"highest_energy_mJ_per_m2": {"r2SCAN": 7065, "HSE06": 7299, "PBEsol": 6627, "LDA": 6847}, "agreement": "The methods agree on the sign. They span 672, or 10% of their mean size.", "its_share_of_the_vector": 0.5, "curve_r2SCAN": {"share_of_the_vector": [0.1, 0.2, 0.3, 0.4, 0.5, 0.6, 0.7, 0.8, 0.9], "energy_mJ_per_m2": [601, 2287, 4564, 6430, 7065, 6430, 4564, 2287, 601], "restoring_stress_GPa": [45.53, 81.03, 87.02, 50.14, 0.0, -50.14, -87.02, -81.03, -45.53], "expansion_along_the_normal_ang": [0.01, 0.04, 0.11, 0.2, 0.24, 0.2, 0.11, 0.04, 0.01], "move_to_the_side_ang": [-0.02, -0.08, -0.17, -0.3, -0.38, -0.3, -0.17, -0.08, -0.02], "gap_on_the_mesh_eV": [4.87, 4.26, 3.28, 2.46, 2.41, 2.46, 3.28, 4.26, 4.87], "shortest_distance_across_the_plane_ang": ["B–N 1.58", "B–N 1.66", "B–N 1.82", "B–N 2.04", "B–N 2.24", "B–N 2.04", "B–N 1.82", "B–N 1.66", "B–N 1.58"]}, "at_the_highest_point_r2SCAN": {"on_the_coarser_mesh_mJ_per_m2": 7065, "nearest_inequivalent_atoms": [{"element": "B", "height_ang": -2.97, "neighbours_ang": "4 N at 1.585", "bader_charge_e": 2.24}, {"element": "N", "height_ang": -1.39, "neighbours_ang": "1 B at 1.547, 1 B at 1.583, 2 B at 1.599", "bader_charge_e": -2.31}, {"element": "B", "height_ang": -0.9, "neighbours_ang": "1 N at 1.547, 2 N at 1.599", "bader_charge_e": 2.13}, {"element": "N", "height_ang": 0.9, "neighbours_ang": "1 B at 1.563, 2 B at 1.594", "bader_charge_e": -2.07}, {"element": "B", "height_ang": 1.39, "neighbours_ang": "1 N at 1.563, 1 N at 1.582, 2 N at 1.594", "bader_charge_e": 2.25}, {"element": "N", "height_ang": 2.98, "neighbours_ang": "2 B at 1.584, 2 B at 1.587", "bader_charge_e": -2.24}], "cell_ang": [[2.603, 0.0, 0.0], [1.302, 2.255, 0.0], [0.318, 0.183, 23.099]], "atoms_ang": ["N 4.005 2.312 0.654", "B 1.401 0.809 1.164", "N 1.401 0.809 2.735", "B 2.703 1.561 3.244", "N 2.702 1.560 4.815", "B 4.004 2.312 5.325", "N 4.005 2.312 6.896", "B 1.402 0.810 7.404", "N 1.382 0.798 8.987", "B 2.652 1.531 9.479", "N 0.428 0.247 11.272", "B 1.711 0.988 11.770", "N 1.721 0.994 13.352", "B 3.022 1.745 13.860", "N 3.022 1.745 15.432", "B 0.418 0.242 15.941", "N 0.418 0.242 17.512", "B 1.720 0.993 18.022", "N 1.720 0.993 19.593", "B 3.021 1.744 20.102", "N 3.021 1.744 21.673", "B 0.417 0.241 22.183"]}}, "perfect_crystal_r2SCAN": {"space_group": "F-43m (216)", "unstrained_cell_to_which_the_indices_refer": {"a_ang": 3.61, "b_ang": 3.61, "c_ang": 3.61, "alpha": 90.0, "beta": 90.0, "gamma": 90.0}, "bulk_modulus_at_fixed_shape_and_sites_GPa": 391, "unstrained_gap_eV": 5.0, "stress_xx_yy_zz_GPa_tension_positive": [19.7, 19.7, 0.0], "atoms": [{"element": "N", "neighbours_ang": "1 B at 1.558, 3 B at 1.590", "bader_charge_e": -2.25}, {"element": "B", "neighbours_ang": "1 N at 1.558, 3 N at 1.590", "bader_charge_e": 2.25}]}, "run_times": ["r²SCAN relaxation of the perfect crystal, in the DFT code (2 atoms): 6 s on 8 vCPUs (AMD EPYC).", "a search of paths of slip on the learned potential PET-MAD (12 atoms): 26 s on 16 vCPUs (AMD EPYC).", "r²SCAN single points of the perfect crystal, in the DFT code (22 atoms): 95 s on 8 vCPUs (Intel Xeon).", "r²SCAN relaxations and single points along a slip, in the DFT code, 3 runs (22 atoms): 72 to 344 s each on 16 vCPUs (AMD EPYC, AMD EPYC 9755, Intel Xeon).", "HSE06 single points on r²SCAN's structures, in the DFT code (22 atoms): 205 s on 16 vCPUs (AMD EPYC 9755).", "PBEsol search for the perfect crystal's volume, in the DFT code (2 atoms): 4 s on 8 vCPUs (AMD EPYC).", "PBEsol single points on r²SCAN's structures, in the DFT code (22 atoms): 63 s on 16 vCPUs (Intel Xeon).", "LDA search for the perfect crystal's volume, in the DFT code (2 atoms): 3 s on 8 vCPUs (AMD EPYC).", "LDA single points on r²SCAN's structures, in the DFT code (22 atoms): 32 s on 16 vCPUs (Intel Xeon)."]}